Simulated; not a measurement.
{"capacitor": "A film of monoclinic (P2₁/c) ZrO₂ (001), 8 cation planes thick, at the polar bulk's lattice, between Pt(110) electrodes", "model": "It's a periodic stack at 0 K, which starts as one domain with abrupt, coherent interfaces, though the search may move their outermost anions. One slab of the electrode joins the film's top to the next image's bottom, which shorts the capacitor. The cell's area is 80.0 Å², each plane has 6 of the film's cations, and the electrodes are strained onto it. Below, the bulk is a crystal that is held at the film's lattice in the plane, and relaxed across it. Unless a change is named, the film starts stoichiometric, with each face ending in half of a plane of O, one for each outermost cation. Its twofold axis lies in the plane, along the polar bulk's long axis, and is listed first. Polarisation is counted from the cubic fluorite's, with every O kept between its two planes of cations.", "method": "Plane-wave PAW DFT in VASP 6.6.1 at 520 eV, with 2 irreducible k-points, Gaussian smearing of 0.15 eV and no spin. For each face the learned potential PET-MAD proposed structures, from a basin-hopping search of the registry and the outermost atoms' places, at one orientation of the electrode. Where it found several low ones, they were ranked by three DFT steps each, in a film of 6 cation planes whose middle was held as in the bulk. The whole stack's atoms and its third cell vector were then relaxed in r²SCAN+rVV10, with PET-MAD proposing the steps. Every other method is a single point on that structure. A barrier is the distance from the Fermi level to the film's band edge, extrapolated to its outermost cations along the straight line of the electrostatic potential at its middle's atoms, whose slope is the field. In a polar (001) fluorite that line is fitted with a tail from each face, which falls to 31% a plane, so its field is the one that the middle would have without the faces' distortions. r²SCAN+rVV10's edges are those of a crystal that repeats the film's middle, on a Γ-centred mesh and without spin–orbit coupling. Each other method's edges are those, moved by its difference from r²SCAN+rVV10 in the bulk. r²SCAN+rVV10, PBEsol, LDA and RPBE, whose gaps are too small, are each self-consistent in the whole stack, as is TASK, whose gap is wider. The values with HSE06's edges keep r²SCAN+rVV10's potential and Fermi level in the stack. The polarisation is the Berry phase of the crystal that repeats the middle, and the displacement field adds the electrons' response to the film's field, by PBEsol's optical permittivity. A layer's offset is null where it lacks a fifth or more of the bulk's anions. A contact is a pair within 1.2 times the sum of its covalent radii, and isn't a bond where anions lie between two metals.", "known_errors": "These ideal interfaces miss our marks against measured ones, which are rough, oxidised and full of defects. Our 52 barriers with HSE06's edges are a mean of 0.6 eV (28%) off, counting three that we couldn't calculate as wholly wrong, and their changes between electrodes 0.47 eV (94%), with 71% of signs right. In GaN the Fermi level always came out too near the valence band, by up to 1.2 eV. In our own tests, HSE06 in the whole stack differed from its edges alone by a mean of 0.15 eV, and by up to 0.7 (25%). An electrode twice as thick moved two stacks' barriers by up to 0.07 eV (3%), and Quantum ESPRESSO matched VASP's PBEsol barriers to a mean of 0.01 eV (under 1%). These energies have no measured values to be checked against. Faces of nearly the same energy can have very different barriers, and the search can miss a lower one. Between HfO₂, Hf₀.₅Zr₀.₅O₂ and ZrO₂ on one electrode, beyond the usual shift between those films, 30% of the barriers differed by over 0.25 eV (14% of their mean), and the worst by 2.5 eV, which can reverse the change on switching. So such a difference may come from the face that was found, and not from the film or electrode.", "numerical_checks": "The relaxation took 7 DFT points, and left a largest force of 0.019 eV/Å. A single point with spin ended with no moment over 0.05 µB. A finer k-mesh moves PBEsol's barriers by up to 0.005 eV (0.1% of its gap), and the voltage across the film from 0.147 to 0.143 V (by 3%).", "doubts": ["The electrode is strained by up to 5.3%.", "Some of these results are doubtful; see the notes after them."], "the_film's_bulk": {"lattice": "held at the film's in the plane", "atoms_in_its_cell": 12, "that_cell's_r²SCAN+rVV10_edges_A": [5.269, 5.059, 5.269], "angles_deg": [98.5, 90.0, 90.0], "gaps_eV": {"r²SCAN+rVV10": 4.23, "PBEsol": 3.68, "LDA": 3.64, "RPBE": 3.8, "TASK": 5.0, "HSE06": 5.33}, "the_polar_phase's_r²SCAN+rVV10_polarisation_across_the_film_uC_per_cm2": 54.3, "its_PBEsol_optical_permittivity": 5.43}, "the_electrodes": {"crystal": "fcc Pt", "face": "Pt(110)", "r²SCAN+rVV10_bulk_a_b_c_A": [3.935, 3.935, 3.935], "principal_strains_to_fit_the_film_percent": [-3.6, -5.3], "atomic_planes": 7, "atoms_in_its_first_plane": {"Pt": 8}}, "against_the_polar_film": {"about": "Both capacitors have the same atoms and the polar bulk's lattice in the plane, and each has its own lowest interfaces.", "this_film": "It stays monoclinic.", "the_polar_film": "It stays polar, with 115% of the bulk's polarisation across its middle.", "energy_over_the_polar_capacitor_meV_per_formula_unit": {"r²SCAN+rVV10": -14.0, "PBEsol": -31.0, "LDA": -15.0, "RPBE": -86.0, "the_methods_agree_in_sign": "yes", "PBEsol_on_a_finer_k-mesh": -30.0}, "the_same_for_the_bulk_crystals_in_that_plane_meV_per_formula_unit": {"r²SCAN+rVV10": -30.0, "PBEsol": -46.0, "LDA": -37.0, "RPBE": -71.0}, "what_the_two_interfaces_and_the_field_add_to_that_difference_J_per_m2": {"r²SCAN+rVV10": 0.15, "PBEsol": 0.14, "LDA": 0.22, "RPBE": -0.14}}, "the_film": {"outcome": "It stays monoclinic.", "between_the_outermost_cation_planes_A": 18.37, "barriers_at_the_bottom_and_top_eV": {"HSE06's edges on r²SCAN+rVV10's line-up": {"for_electrons": [2.04, 2.2], "for_holes": [3.25, 3.09]}, "r²SCAN+rVV10": {"for_electrons": [1.65, 1.81], "for_holes": [2.55, 2.39]}, "PBEsol": {"for_electrons": [1.4, 1.55], "for_holes": [2.24, 2.1]}, "LDA": {"for_electrons": [1.36, 1.51], "for_holes": [2.25, 2.1]}, "RPBE": {"for_electrons": [1.47, 1.62], "for_holes": [2.3, 2.14]}, "TASK": {"for_electrons": [2.07, 2.25], "for_holes": [2.89, 2.71]}, "PBEsol_on_a_finer_k-mesh": {"for_electrons": [1.41, 1.55], "for_holes": [2.24, 2.09]}}, "upward_field_in_the_film_MV_per_cm": {"r²SCAN+rVV10": 0.9, "PBEsol": 0.8, "LDA": 0.8, "RPBE": 0.8, "TASK": 1.0}, "r²SCAN+rVV10_in_the_middle": {"upward_polarisation_of_its_structure_at_no_field_uC_per_cm2": 0.7, "upward_displacement_field_uC_per_cm2": 1.2, "strain_across_the_film_percent": 0.5}, "r²SCAN+rVV10_cation_planes_from_the_bottom": {"height_A": [0.0, 2.64, 5.27, 7.89, 10.51, 13.13, 15.76, 18.37], "cations'_offset_above_their_layer's_anions_A": [null, 0.0, 0.0, 0.0, 0.0, 0.01, 0.01, null], "that_offset_in_the_bulk_A": [0.0, 0.0, 0.0, 0.0, 0.0, 0.0, 0.0, 0.0], "states_at_the_Fermi_level_per_eV_and_cation": [0.035, 0.0016, 8.9e-05, 4.8e-06, 5.8e-06, 0.00011, 0.0017, 0.035], "cations'_mean_Bader_charge_e": [2.55, 2.67, 2.67, 2.67, 2.67, 2.67, 2.67, 2.56]}, "r²SCAN+rVV10_interfaces": {"bottom": {"outermost_cations_to_the_electrode's_first_plane_A": 2.57, "that_plane's_buckling_A": 0.59, "outermost_non-metals'_heights_beyond_those_cations_A": {"O": [0.45, 0.65, 0.66, 0.92, 1.03, 1.13]}, "contacts_from_the_film_to_the_electrode": [{"pair": "O–Pt", "per_nm2": 8.8, "shortest_and_mean_A": [2.01, 2.16]}, {"pair": "Zr–Pt", "per_nm2": 21.3, "shortest_and_mean_A": [2.73, 3.26]}], "Bader_charge_of_the_electrode's_nearer_half_e_per_nm2": -0.47, "outermost_non-metals'_mean_Bader_charges_e": {"O": -1.17}, "search": "PET-MAD relaxed 192 structures, and DFT tried 4. In J/m² over the chosen one they had 0.06, 0.01, 0.00, 0.00 in r²SCAN+rVV10, roughly, and -0.02, -0.01, -0.01, 0.00 on PET-MAD."}, "top": {"outermost_cations_to_the_electrode's_first_plane_A": 2.66, "that_plane's_buckling_A": 1.32, "outermost_non-metals'_heights_beyond_those_cations_A": {"O": [0.29, 0.64, 0.91, 1.04, 1.15, 1.27]}, "contacts_from_the_film_to_the_electrode": [{"pair": "O–Pt", "per_nm2": 7.5, "shortest_and_mean_A": [2.04, 2.12]}, {"pair": "Zr–Pt", "per_nm2": 17.5, "shortest_and_mean_A": [2.68, 3.17]}], "the_film_is_reconstructed_here": "Its atoms under the outermost cations lie up to 0.5 Å from the bulk's sites.", "Bader_charge_of_the_electrode's_nearer_half_e_per_nm2": -0.49, "outermost_non-metals'_mean_Bader_charges_e": {"O": -1.16}, "search": "PET-MAD relaxed 192 structures, and DFT tried 4. In J/m² over the chosen one they had 0.05, 0.06, 0.00, 0.00 in r²SCAN+rVV10, roughly, and -0.01, -0.01, 0.00, 0.00 on PET-MAD."}}, "r²SCAN+rVV10_structure": {"formula": "O96Zr48Pt56", "cell_A": [[5.269, 0.0, 0.0], [0.0, 15.177, 0.0], [-0.633, 6.379, 32.65]], "only_these_atoms_are_printed": "those from 0.7 Å inside the outermost cations' planes to 3.7 Å outside", "atoms_x_y_z_A": "Pt 1.71 5.64 -2.90; Pt 4.34 5.67 -2.77; Pt 1.64 9.50 -2.64; Pt 1.81 1.99 -2.64; Pt 4.26 9.67 -2.52; Pt 1.61 13.08 -2.46; Pt 4.25 12.77 -2.36; Pt 4.46 1.73 -2.31; O 1.57 11.36 -1.13; O 1.53 6.37 -1.03; O 1.84 0.94 -0.92; O 4.30 8.53 -0.66; O 4.47 3.22 -0.65; O 4.30 13.60 -0.45; Zr 0.15 5.05 -0.25; Zr 0.17 0.08 -0.15; Zr 0.19 10.18 -0.12; Zr 2.81 7.43 0.12; Zr 2.84 2.34 0.18; Zr 2.73 12.48 0.21; O 1.67 3.94 0.49; O 1.59 8.98 0.60; O 1.54 14.02 0.68; O 3.60 0.78 17.83; O 3.63 5.94 17.84; O 3.42 10.79 17.84; Zr 2.45 12.49 18.04; Zr 2.46 2.39 18.21; Zr 2.31 7.51 18.39; Zr 5.03 4.72 18.47; Zr 5.10 14.83 18.54; Zr 5.05 9.70 18.55; O 0.74 11.58 18.66; O 0.95 1.31 19.01; O 1.18 5.93 19.28; O 3.73 3.43 19.41; O 3.75 8.42 19.52; O 1.14 8.67 19.64; Pt 0.91 12.95 20.35; Pt 3.59 13.13 20.38; Pt 1.11 4.60 20.95; Pt 1.15 0.43 21.02; Pt 3.73 4.58 21.12; Pt 3.78 0.51 21.16; Pt 3.68 8.64 21.60; Pt 4.93 10.96 21.61; Pt 1.05 8.66 21.67; Pt 2.32 11.02 21.83"}}, "notes_on_the_results": {"doubts": ["In this stack, the top electrode's planes 1 and 2, counted from the film, rearranged, with atoms up to 0.6 Å (rms) from its crystal's sites.", "In the capacitor that it's compared with, the top electrode's plane 1, counted from the film, rearranged, with atoms 0.4 Å (rms) from its crystal's sites."]}, "run_times": ["r²SCAN+rVV10 relaxation of the film's bulk crystal in VASP, 2 runs (12 atoms): 608 to 924 s each on 32 vCPUs (AMD EPYC).", "r²SCAN+rVV10, PBEsol, LDA, RPBE, TASK band edges of the film's bulk crystal in VASP, 2 runs (12 atoms): 92 to 101 s each on 32 vCPUs (AMD EPYC).", "HSE06 band edges of the film's bulk crystal in VASP, 2 runs (12 atoms): 2,387 to 3,858 s each on 32 vCPUs (AMD EPYC).", "r²SCAN+rVV10 Berry phases and PBEsol optical permittivity of the film's bulk crystal in VASP (12 atoms): 736 s on 32 vCPUs (AMD EPYC).", "r²SCAN+rVV10 relaxation of an electrode's bulk crystal in VASP (4 atoms): 309 s on 16 vCPUs (AMD EPYC).", "search for an interface's structure with the learned potential PET-MAD, 4 runs (128 atoms): 667 to 770 s each on 32 vCPUs (AMD EPYC, Intel Xeon).", "first relaxation of a capacitor with the learned potential PET-MAD, 16 runs (164 to 200 atoms): 18 to 29 s each on 8 vCPUs (AMD EPYC, Intel Xeon).", "r²SCAN+rVV10 relaxation of a capacitor in VASP, with steps from PET-MAD, 16 runs (164 to 200 atoms): 1,741 to 6,302 s each on 32 vCPUs (AMD EPYC, Intel Xeon).", "r²SCAN+rVV10 single point of a capacitor in VASP, with Bader charges by critic2, 2 runs (200 atoms): 1,601 to 2,285 s each on 32 vCPUs (AMD EPYC, Intel Xeon).", "PBEsol, LDA, RPBE single points of a capacitor in VASP, 2 runs (200 atoms): 1,941 to 2,607 s each on 32 vCPUs (AMD EPYC, Intel Xeon).", "PBEsol single point of a capacitor in VASP, 2 runs (200 atoms): 1,873 to 2,103 s each on 32 vCPUs (AMD EPYC).", "r²SCAN+rVV10 single point of a capacitor with spin in VASP, 2 runs (200 atoms): 3,456 to 5,137 s each on 32 vCPUs (AMD EPYC, Intel Xeon).", "TASK single point of a capacitor in VASP, 2 runs (200 atoms): 1,879 to 2,188 s each on 32 vCPUs (AMD EPYC).", "r²SCAN+rVV10 band edges and Berry phase of a crystal that repeats the film's middle in VASP, 2 runs (12 atoms): 96 to 104 s each on 32 vCPUs (AMD EPYC, Intel Xeon)."]}